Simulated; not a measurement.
{"formula": "Au(AsF6)F", "space_group": "Imma", "property": "magnetic ordering temperature, exchange couplings and magnons", "method": {"name": "r²SCAN fit to collinear orders' energies, with a classical Monte Carlo", "program": "The DFT code and UppASD 6.0.2", "known_error": "On insulators in our tests, it came within a quarter of the measured ordering temperature for 8 of 17, and was mostly too high."}, "notes": ["These values belong to the calculated collinear order, which may well not be the real one, and another order would have others.", "The couplings are from the energies of collinear orders, with the relaxed crystal held. 14 runs were made, in cells of up to 36 atoms. The k-meshes have 18 to 32 points.", "The model leaves out anisotropy, which can hold a collinear order against a small gain.", "The Curie–Weiss temperature is much rougher than an ordering temperature, and can have the wrong sign where couplings compete.", "A coupling's neighbours are the number of such pairs that an atom of its first site has, on average.", "With the same couplings, quantum spins S would have mean-field and Curie–Weiss temperatures (S + 1)/S times as large as these classical ones.", "The values leave out spin–orbit coupling.", "The remaining notes are on the crystal's structure and ground state.", "With spin–orbit coupling a gap in r²SCAN is usually too narrow, so it needn't be nearer the real one than the gap without.", "r²SCAN can choose the wrong magnetic order, or give one to a crystal that really has none."], "caution": "Some of these results are doubtful; see the notes after them.", "values": {"neel_temperature_K": null, "mean_field_temperature_K": null, "curie_weiss_temperature_K": -157, "model_keeps_the_order": false, "magnon_bandwidth_meV": null, "mean_spins_with_what_they_induce_μB": {"Au": 1.0}, "chief_couplings": [{"pair": "Au–Au", "distance_Å": 3.7, "neighbours": 2, "spins": "opposed", "J_meV": -19.7}, {"pair": "Au–Au", "distance_Å": 7.41, "neighbours": 2, "spins": "parallel", "J_meV": -0.44}, {"pair": "Au–Au", "distance_Å": 7.53, "neighbours": 4, "spins": "parallel", "J_meV": -0.08}]}, "structure": {"cell": {"a": 7.406, "b": 11.094, "c": 6.972}, "sites": [["Au", "4c", 0.25, 0.25, 0.25], ["As", "4a", 0, 0, 0], ["F", "4e", 0, 0.25, 0.3691], ["F", "8h", 0, 0.0105, 0.2457], ["F", "16j", 0.1672, 0.1121, 0.9884]], "relaxed_in": "r²SCAN", "starting_structure": "a guess, made by putting other elements into another crystal's structure, and relaxing or resizing it with learned potentials"}, "ground_state": {"method": "r²SCAN", "program": "dft", "energy_above_hull_meV_per_atom": 16, "magnetic_order": "antiferromagnetic"}, "notes_on_the_results": {"notes": ["They are fitted to E = −Σ J e·e over pairs of unit vectors, so a positive J favours parallel spins. There are 6 couplings, out to 7.5 Å, which take in those of longer bonds. Of the couplings, 3 are too small to tell from none, and taken as none. The fit misses the energies by 0.06 meV per spin, where those energies span 40 meV per spin.", "All of one atom's couplings add up to: Au +38.3 meV. In such a sum each counts as positive where it favours this order. In the model, parallel spins lie 39 meV per spin above this order, with the structure held.", "Cooled in UppASD, the model ends in another collinear order, 0.30 meV per spin below this order. That gain is 1.6% of the cooled state's energy. In that state the Au–Au pairs at 7.53 Å that are parallel in this order have a mean cosine of −1.00.", "In a classical Monte Carlo (UppASD) the cooled state orders at 18 K, against 150 K in mean field. Since that state isn't the collinear order that was calculated, neither of its temperatures is given as a value. Its couplings of over a twentieth of the strongest join the spins only into chains. The Monte Carlo's figure then rests on what little holds the order together, and on the shape of the sample that was simulated, so it isn't given as a value. Whether and where the real crystal orders would also depend on quantum fluctuations and on the anisotropy, which is left out.", "The remaining notes are on the crystal's structure and ground state.", "Another structure of this formula, one built by analogy with a form of HgAsF₇, in space group P2_1/c, lies 13 meV per atom below the crystal.", "Without a U, the gap in r²SCAN of a compound with moments on an open d shell can be several times too narrow."]}, "run_times": {"this_property": ["r²SCAN single point, 2 runs (18 atoms, 32 k-points, spin-polarised): 16 to 17 s each on 4 vCPUs (AMD EPYC).", "r²SCAN single point, 12 runs (36 atoms, spin-polarised): from 7 s (18 k-points) to 20 s (25 k-points) on 16 vCPUs (AMD EPYC), summing to 2.7 min.", "UppASD, classical Heisenberg Monte Carlo temperature scan with the model's ground state (2 spins and 8 couplings per cell, supercells of some thousands of spins): 21 s on 16 vCPUs (AMD EPYC).", "Together these used 50 vCPU-minutes."]}}